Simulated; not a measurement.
{"formula": "CsLiHgS2", "space_group": "Cmme", "property": "lattice thermal conductivity", "of": {"temperature_K": 300}, "method": {"name": "the phonons' Boltzmann equation with three-phonon, four-phonon and isotope scattering, and wave-like tunnelling between branches, on forces from r²SCAN+rVV10", "program": "The DFT code, phono3py 4.13 and FourPhonon 1.3, with our own scripts for the force constants", "known_error": "In our test of r²SCAN near 300 K on 44 crystals that are bonded in three dimensions, it lay typically 13% above single crystals' measured values and 50% above polycrystals', and one in ten was off by a factor of 2."}, "notes": ["The crystal is taken as perfectly ordered, and any mixing of its elements on one kind of site, as in a solid solution, would usually lower the conductivity, and greatly if their masses differ widely.", "The conductivity is a mean over directions, for the perfect lattice as it is at 0 K, whether or not that survives to this temperature.", "The force constants were fitted to the forces in 128 randomly displaced supercells, with Born charges found by perturbation theory with r²SCAN.", "The strongest bonds set the cubic forces' share, which says little of a loosely held atom.", "The carriers' medians are weighted by the heat that each mode carries, and that of the free path needn't be the product of the other two. These medians follow whichever modes still carry the heat, so more scattering can raise them.", "The carriers' speed along a direction is only its part that way, and the figures that name no direction are of the mean.", "Branches are counted from the lowest at each wavevector.", "The phonons' mesh has 810 wavevectors, and a listed mode's share of the heat is that of all its equivalent wavevectors together. The modes nearest Γ also stand for the longer waves that the mesh misses, so their shares, and those of the lowest frequencies, depend on the mesh. The four-phonon rates are sampled at random, so the lifetime and share of a mode that is scattered mostly that way can be far off.", "Tunnelling between branches is in the conductivity, and is left out of the shares of the heat and of the medians.", "Wavevectors q are in the reciprocal axes of the conventional cell. After ≡ comes the shortest equivalent one.", "The values leave out spin–orbit coupling.", "The remaining notes are on the crystal's structure and ground state.", "The gap in r²SCAN+rVV10 is typically 20 to 30% too narrow, by our tests.", "With spin–orbit coupling a gap in r²SCAN+rVV10 is usually too narrow, so it needn't be nearer the real one than the gap without."], "caution": "The crystal's structure or ground state is in some doubt; see the notes after the results.", "structure": {"cell": {"a": 6.146, "b": 14.265, "c": 6.137}, "sites": [["Cs", "4g", 0, 0.25, 0.26], ["Li", "4a", 0.25, 0, 0], ["Hg", "4d", 0, 0, 0.5], ["S", "8m", 0, 0.1057, 0.7886]], "relaxed_in": "r²SCAN+rVV10", "starting_structure": "a guess, made by putting other elements into another crystal's structure, and relaxing or resizing it with learned potentials"}, "values": {"conductivity_W_per_m_K": 1.2, "conductivity_by_axis_W_per_m_K": {"a": 1.6, "b": 0.79, "c": 1.2}, "isotopically_pure_conductivity_W_per_m_K": 1.2, "conductivity_in_100_nm_grains_W_per_m_K": 1.0, "conductivity_by_axis_within_one_100_nm_grain_W_per_m_K": {"a": 1.4, "b": 0.64, "c": 0.98}, "frequency_below_which_heat_is_carried_in_100_nm_grains_cm-1": {"50%": 39, "90%": 127}, "percent_of_heat_by_the_lowest_three_branches_in_100_nm_grains": 51, "lattice_thermal_diffusivity_mm2_per_s": 0.85, "isochoric_heat_capacity_MJ_per_m3_K": 1.42, "heat_carriers": {"median_free_path_nm": 11, "median_speed_km_per_s": 1.4, "median_lifetime_ps": 9.0, "percent_of_heat_capacity_that_carries_half_the_heat": 2.6}, "heat_carriers_along_the_best_direction": {"median_speed_km_per_s": 1.2, "median_lifetime_ps": 8.0, "percent_of_heat_capacity_that_carries_half_the_heat": 2.1}, "heat_carriers_along_the_worst_direction": {"median_speed_km_per_s": 0.94, "median_lifetime_ps": 11, "percent_of_heat_capacity_that_carries_half_the_heat": 0.65}, "frequency_below_which_heat_is_carried_cm-1": {"50%": 35, "90%": 117}, "percent_of_heat_by_frequency_cm-1": {"0 to 20": 22, "20 to 40": 37, "40 to 60": 17, "60 to 80": 7, "80 to 100": 3, "100 to 120": 4, "120 to 140": 3, "140 to 160": 1, "160 to 180": 1, "over 180": 5}, "percent_of_heat_by_branch": {"1": 18, "2": 20, "3": 20, "4": 4, "5": 4, "6": 3, "7 to 30": 30}, "modes_that_carry_the_most_heat": [{"branch": 1, "at": "q = (0, 0, 1/9)", "equivalent_wavevectors": 2, "frequency_cm-1": 9, "speed_km_per_s": 1.5, "lifetime_ps": 170, "percent_of_heat": 2.8}, {"branch": 3, "at": "q = (0, 1/5, 0)", "equivalent_wavevectors": 2, "frequency_cm-1": 13, "speed_km_per_s": 2.8, "lifetime_ps": 64, "percent_of_heat": 2.5}, {"branch": 3, "at": "q = (1/9, 0, 1/9)", "equivalent_wavevectors": 4, "frequency_cm-1": 24, "speed_km_per_s": 2.6, "lifetime_ps": 26, "percent_of_heat": 2.1}, {"branch": 2, "at": "q = (1/9, 0, 0)", "equivalent_wavevectors": 2, "frequency_cm-1": 9, "speed_km_per_s": 1.5, "lifetime_ps": 130, "percent_of_heat": 2.1}, {"branch": 3, "at": "q = (1/9, 1/5, 1/9)", "equivalent_wavevectors": 8, "frequency_cm-1": 26, "speed_km_per_s": 2.4, "lifetime_ps": 13, "percent_of_heat": 1.5}, {"branch": 3, "at": "q = (0, 0, 1/9)", "equivalent_wavevectors": 2, "frequency_cm-1": 17, "speed_km_per_s": 2.7, "lifetime_ps": 28, "percent_of_heat": 1.5}, {"branch": 3, "at": "q = (1/9, 0, 0)", "equivalent_wavevectors": 2, "frequency_cm-1": 18, "speed_km_per_s": 2.9, "lifetime_ps": 24, "percent_of_heat": 1.4}, {"branch": 2, "at": "q = (1/9, 1/5, 0)", "equivalent_wavevectors": 4, "frequency_cm-1": 13, "speed_km_per_s": 1.7, "lifetime_ps": 37, "percent_of_heat": 1.2}], "heat_capacity_weighted_anharmonic_linewidth_percent_of_frequency": 3.5, "cubic_forces_at_classical_thermal_displacements_percent_of_harmonic": 25, "four_phonon_percent_of_heat_carrying_phonons_scattering": 19, "tunnelling_percent_of_conductivity": 9}, "ground_state": {"method": "r²SCAN+rVV10", "program": "dft", "energy_above_hull_meV_per_atom": 0, "magnetic_order": "none"}, "notes_on_the_results": {"notes": ["The conductivity would be 28% higher without four-phonon scattering, and 2% lower in the relaxation-time approximation.", "Our own correction for the longest sound waves, which phono3py's mesh samples poorly, gives 9% of the conductivity.", "The grains' walls are taken to scatter every phonon. The conductivity in grains includes 0.11 W/(m K) of tunnelling, which was calculated again with the walls' scattering added to the modes' widths. The values by axis within one grain include tunnelling.", "Tunnelling isn't calculated again for the mean values without four-phonon scattering and with one isotope of each element, but is held at 0.11 W/(m K).", "By the fitted force constants, the lowest optical mode at Γ is 36 cm⁻¹, moving the atoms mostly along a, with 56% of its kinetic energy on Cs and 43% on Hg; and the lowest mode of the waves that double the cell, at the zone-boundary point q = (1, 0, 0) ≡ (0, 1, 0), is 23 cm⁻¹, moving the atoms mostly along a, with 91% of its kinetic energy on Hg. Under 40 cm⁻¹ the fit can be off by tens of cm⁻¹, and can hide a weak instability. A mode can be low because its atoms are heavy, so these shares needn't show which atom is held most loosely.", "A separate calculation of its harmonic spectrum, by frozen waves, found no imaginary mode at its own wavevectors.", "The remaining notes are on the crystal's structure and ground state.", "Learned potentials relaxed some other structures of this formula and put them higher, and DFT didn't calculate them, so one may still be lower."]}, "run_times": {"this_property": ["Drawing of randomly displaced supercells: 1 s on 4 vCPUs (Intel Xeon).", "r²SCAN+rVV10 single point, 132 runs: from 6 s (40 atoms, 2×2×2 k-mesh) to 27 s (50 atoms, 2×2×2 k-mesh) on 16 vCPUs, summing to 29 min.", "r²SCAN DFPT permittivity and Born charges with their ground state (10 atoms, 36 k-points, further k-points of its own for the field's response): 19 s on 16 vCPUs (Intel Xeon).", "phono3py and FourPhonon, phonon Boltzmann transport with three-phonon scattering and randomly sampled four-phonon processes, after a fit of force constants to given forces (10 atoms, 810 three-phonon q-points): 2.9 min on 16 vCPUs (AMD EPYC).", "Together these used 8.7 vCPU-hours."]}}